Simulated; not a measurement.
{"reaction": "MoO2Cl2 + CH3CH2OH → MoO2(CH3CH2O)Cl + HCl", "what": "Protolysis in the gas: the CH3CH2O of CH3CH2OH takes the place of Cl on Mo, and that leaves with its H.", "about": "One reaction of two uncharged molecules in the gas. The first is a precursor for atomic layer or chemical vapour deposition, a fragment of one or the product of its earlier exchanges, and the other a co-reactant, etchant, by-product or radical that it may meet. Such reactions run where doses overlap, and are only analogues of those on a surface. The reaction was listed by rule, so the same pair may react faster in another way, and its molecules may never have been made. Each is taken as a monomer, though some, such as BH3 and many of Al's, dimerise. Formulas show which atoms are joined, and no multiple bonds.", "method": {"program": "PySCF 2.15.1, in Gaussian basis sets with density fitting. Elements beyond Kr have scalar-relativistic core potentials, and lighter ones no relativity.", "search": "The learned potential OrbMol-v2 searched each molecule's shapes, conformers and spins. It sought the path from random guesses with the bonds half made, and by drawing the free molecules together, and followed each saddle down on both sides. Isomers of one complex are taken to interconvert freely.", "structures": "The lowest few forms of each molecule and the lowest path's saddles were relaxed in ωB97X-D3(BJ), in def2-TZVP with def2-SVP on C and H. So were that path's intermediates, and the reactants' complex and the deepest one where the potential binds them by over 34 kJ/mol, in one whole spin. That functional also gave the harmonic vibrations (by finite differences), the dipoles, the Mayer bond orders and the Hirshfeld charges, whose free atoms are spherical, spin-restricted Hartree–Fock ones.", "energies": "Single points on those structures in def2-TZVPD, with no counterpoise correction. ωB97M-V is the main method, and each molecule has the spin that is lowest in it. Open shells are unrestricted, and so is a singlet saddle, pair's complex or molecule with a partly filled d shell, where ωB97X-D3(BJ) finds that lower. Those states were tested for stability only in that functional, from which the others start. The d⁰ molecules of Cr, Ru and Os were tested too, unless a doubt says otherwise, but are taken as open shells only where all four functionals prefer that by 8 kJ/mol or more, since exact exchange favours it. Other singlet molecules are restricted and untested. r²SCAN has no exact exchange, and usually puts barriers too low. Spin–orbit coupling is left out, but for the levels of free O, OH and halogen atoms, which are from separate first-order PBE0 runs in our DFT code.", "CCSD(T)": "On restricted Hartree–Fock orbitals with a frozen core, in def2-TZVPP, plus MP2's change on going to def2-QZVPP. It isn't extrapolated to a complete basis. Transition metals' outer s and p shells, and the d shells of Ga to Br and In to I, are correlated in these valence bases with no counterpoise correction, which overbinds their saddles and complexes (by up to 26 kJ/mol, or 39%, in a few tests in MP2).", "thermal_terms": "Ideal gases at 1 bar, of rigid rotors with unscaled harmonic vibrations, each in one conformer. The entropy of modes under about 100 cm⁻¹ is damped by Grimme's formula. All the methods share these terms.", "rates": "Transition-state theory from the free reactants over each saddle, with Eckart's tunnelling. That is in series with their meeting, as hard spheres 5 Å across, and with the products' parting, by detailed balance with such a meeting (or for a single product, with its falling apart at kT/h). They're forward rates, in the limit of high pressure, with any complex in a steady state. An error of 10 kJ/mol changes one eightfold at 300 °C. The shared entropies' error can be tenfold too, and isn't in the spread."}, "known_errors": ["Against measurements on small molecules, ωB97M-V missed three of our five marks. Its reaction enthalpies are off by 7 kJ/mol on average (8%) in 27 cases with no transition metal, which passed, and by 20 (24%) in 14 with one, which missed. Its 16 rates of abstraction are off threefold on average, which passed. Its 12 other rates are off twentyfold, and their changes between like cases by 106%, which missed. The worst are its only two of transition metals: Ti(NMe2)4 with NH3 is ten million times too slow, for no known reason, and Fe(CO)4 with H2, which changes spin, 20,000 times too fast. Its 20 activation energies are off by 7 kJ/mol (42%), which missed. In that order CCSD(T), which lacks that Ti case, is off by 6%, 16%, elevenfold, eightfold and 21%. Four more cases have no calculated rate. Nearly all the rates are of silanes and germanes, and none is of Mo, W, Ru, Rh or Ir, nor of an exchange between centres, a silylation, an addition to an oxo or a transfer of O.", "In 47 random cases with a rate, most of them small, a separate search from other random starts gave one over ten times higher in 1 (2%), by 300,000 times, and over ten times lower in 2.", "DFT refines only the potential's lowest saddle for a stage, unless that fails. "], "molecules": {"MoO2Cl2": {"spin": "singlet", "reacting_bonds": ["Mo–Cl 2.24 Å, order 1.00"], "charges_e": ["Mo +0.89"], "dipole_D": 1.02, "symmetry_number": 2}, "CH3CH2OH": {"spin": "singlet", "reacting_bonds": ["H–O 0.96 Å, order 0.98"], "dipole_D": 1.66, "symmetry_number": 1}, "MoO2(CH3CH2O)Cl": {"spin": "singlet", "reacting_bonds": ["Mo–O 1.84 Å, order 0.96"], "charges_e": ["Mo +0.93"], "dipole_D": 3.94, "symmetry_number": 1}, "HCl": {"spin": "singlet", "reacting_bonds": ["H–Cl 1.28 Å, order 0.99"], "dipole_D": 1.26, "symmetry_number": 1}}, "reaction_enthalpy_at_298_K_kJ_mol": {"ωB97M-V": -1.9, "PW6B95-D3(BJ)": 1.4, "PBE0-D3(BJ)": 2.0, "r²SCAN-D4": -2.4, "CCSD(T)": 0.2, "range": "4.4 kJ/mol, of values near zero", "signs": "too near zero to tell"}, "of_which_zero_point_kJ_mol": -10.4, "reaction_entropy_at_298_K_J_mol_K": -16.2, "ωB97M-V_reaction_free_energy_at_1_bar_kJ_mol": {"100 °C": 4.7, "200 °C": 7.2, "300 °C": 9.6, "400 °C": 12.0}, "paths": [{"whole_spin": "singlet", "tries": 264, "path": "The lowest found. A lower one may exist.", "stages": [{"saddle_between": "the reactants' complex and the products' complex, by descents in DFT", "imaginary_mode_cm-1": "686i", "enthalpy_over_the_free_reactants_at_298_K_kJ_mol": {"ωB97M-V": 21.4, "PW6B95-D3(BJ)": 25.7, "PBE0-D3(BJ)": 17.4, "r²SCAN-D4": 9.6, "CCSD(T)": 19.1, "range": "16.1 kJ/mol, 86% of their mean size", "signs": "agree"}, "of_which_zero_point_kJ_mol": -9.4, "entropy_at_298_K_J_mol_K": -170.3, "parting": ["Mo–Cl 2.77 Å, order 0.43", "H–O 1.30 Å, order 0.30"], "forming": ["Mo–O 1.97 Å, order 0.65", "H–Cl 1.47 Å, order 0.62"], "charge_on_the_first_reactants_atoms_e": -0.09, "structure_Å": "Mo 0.00 0.00 0.00; Cl -1.91 1.00 0.68; Cl -1.06 0.22 -2.55; O 1.16 1.13 -0.35; O 0.54 -0.75 1.38; C 2.52 -2.14 -1.42; H 3.25 -2.96 -1.38; H 2.85 -1.35 -0.72; H 2.52 -1.72 -2.44; C 1.14 -2.65 -1.05; H 0.81 -3.45 -1.73; H 1.12 -3.04 -0.02; O 0.15 -1.61 -1.13; H -0.37 -1.01 -2.16"}], "lowest_complexes_found": [{"what": "the reactants' complex", "enthalpy_over_the_free_reactants_at_298_K_kJ_mol": {"ωB97M-V": -50.2, "PW6B95-D3(BJ)": -45.1, "PBE0-D3(BJ)": -44.6, "r²SCAN-D4": -46.1, "range": "5.6 kJ/mol, 12% of their mean size", "signs": "agree"}, "entropy_at_298_K_J_mol_K": -159.7, "parting": ["Mo–Cl 2.30 Å, order 0.90", "H–O 0.97 Å, order 0.94"], "forming": ["Mo–O 2.38 Å, order 0.24", "H–Cl 2.57 Å, order 0.00"], "charge_on_the_first_reactants_atoms_e": -0.15}]}], "rates": {"°C": [100, 200, 300, 400], "log10_rate_constant_cm3_per_molecule_and_s": {"ωB97M-V": [-18.3, -17.6, -17.1, -16.8], "PW6B95-D3(BJ)": [-18.9, -18.1, -17.5, -17.1], "PBE0-D3(BJ)": [-17.7, -17.2, -16.8, -16.5], "r²SCAN-D4": [-16.6, -16.3, -16.0, -15.8], "CCSD(T)": [-18.0, -17.3, -16.9, -16.6], "range": [2.3, 1.8, 1.5, 1.3]}, "ωB97M-V_log10_chance_per_collision": [-8.8, -8.2, -7.8, -7.4], "ωB97M-V_limited_at_300_°C_by": "a saddle", "ωB97M-V_tunnelling_factor_at_the_highest_saddle": [1.4, 1.2, 1.2, 1.1]}, "run_times": ["search over shapes, conformers and spins, with the learned potential OrbMol-v2, 4 runs (2 to 12 atoms): 10 to 45 s each on 4 vCPUs (AMD EPYC, Intel Xeon).", "ωB97X-D3(BJ) relaxations and vibrations, and single points in four functionals, in PySCF, 2 runs (5 to 12 atoms): 182 to 1,047 s each on 8 vCPUs (AMD EPYC, Intel Xeon).", "ωB97X-D3(BJ) relaxations and vibrations, and single points in four functionals, in PySCF, 2 runs (2 to 9 atoms): 8 to 112 s each on 4 vCPUs (AMD EPYC, Intel Xeon).", "search for a reaction's path, with the learned potential OrbMol-v2, 2 runs (14 atoms): 419 to 796 s each on 16 vCPUs (AMD EPYC).", "ωB97X-D3(BJ) saddle search and vibrations, and single points in four functionals, in PySCF (14 atoms): 2,129 s on 8 vCPUs (AMD EPYC).", "ωB97X-D3(BJ) relaxation of a complex, its vibrations, and single points in four functionals, in PySCF (14 atoms): 1,726 s on 8 vCPUs (AMD EPYC).", "CCSD(T) in a triple-zeta basis, and MP2 in that and a quadruple-zeta one, in PySCF (14 atoms): 3,723 s on 32 vCPUs (Intel Xeon).", "CCSD(T) in a triple-zeta basis, and MP2 in that and a quadruple-zeta one, in PySCF (5 atoms): 304 s on 8 vCPUs (AMD EPYC).", "CCSD(T) in a triple-zeta basis, and MP2 in that and a quadruple-zeta one, in PySCF, 2 runs (2 to 9 atoms): 4 to 73 s each on 4 vCPUs (AMD EPYC, Intel Xeon).", "CCSD(T) in a triple-zeta basis, and MP2 in that and a quadruple-zeta one, in PySCF (12 atoms): 1,740 s on 16 vCPUs (Intel Xeon)."]}